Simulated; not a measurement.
{"property": "wetting of a surface by a metal: the energies of its first pseudomorphic layers", "metal": "Ti", "substrate": "bare TiN(111), ending in Ti", "series": ["Whole layers on bare TiN(111), ending in Ti, by the metal", "Whole layers of Ti, by the substrate"], "slab": "The slab was cut from the bulk crystal, with 7 atomic layers, of which 4 are Ti. The lowest 3 are held at the bulk's places. A held layer of O covers its back. Its cell has 8 atoms. This slab's lowest state is magnetic in r²SCAN+rVV10, and more weakly so in RPBE, which wasn't checked against a measurement.", "method": "Plane-wave PAW DFT, with a dipole correction, a 16×16 k-mesh and 0.15 eV of Gaussian smearing, from which the energies are extrapolated to none. r²SCAN+rVV10 (cutoff 570 eV) chose the structures. PBEsol (510 eV), rev-vdW-DF2 (510 eV) and RPBE (510 eV) relaxed those again wherever they give a value, with no wider search. All are on r²SCAN+rVV10's lattice. In the DFT code each final energy had a search for lower electronic states with collinear spins, which doesn't try every magnetic order. There is no spin–orbit, zero-point or thermal term, and no vibrations were calculated. The free atom is in each method's lowest state, which needn't be the real atom's.", "search": "Each layer has one atom in the face's smallest cell. It was relaxed from several symmetric places on each of the lowest stacks so far. Each method then relaxed the best again from a shifted start with no symmetry, while the other places may be saddles. The face's smallest cell allows nothing with a longer period, such as a slightly denser or looser layer, a dislocation, a ripple, or an alloy or antiferromagnetic order within a layer, any of which could lie lower. The clean face is unreconstructed too, which favours wetting where the real one reconstructs.", "definitions": "A layer's energy is the best stack's with it less the best without it, for each atom, over the unstrained bulk metal. If the first is negative, a whole layer is lower than large islands on this bare surface, so the metal wets it in equilibrium. If it's positive, this pseudomorphic layer alone doesn't wet.", "known_errors": "This method missed our own mark against measurements. In r²SCAN+rVV10 the first layer's sign gave the observed growth in 29 of 35 pairs, and wrongly said 'wets' in 1 and 'does not wet' in 5, while guessing that metals alone are wetted gets 29. Most of the latter misses are cobalt's. Real growth needn't be in equilibrium, and no nitride or carbide was among those pairs. On twelve of their own faces, metals' layers, which should be zero, were within 0.04 eV of it (about 1% of their cohesive energies). The smallest cell can hold a layer that isn't stable. ", "doubts": ["Some of these results are doubtful; see the notes after them."], "layers'_energies_over_the_bulk_metal_eV": {"layer 1": {"r²SCAN+rVV10": -0.18, "PBEsol": -0.03, "rev-vdW-DF2": -0.07, "RPBE": -0.09}, "layer 2": {"r²SCAN+rVV10": 0.03, "PBEsol": -0.05, "rev-vdW-DF2": -0.04, "RPBE": -0.02}, "layer 3": {"r²SCAN+rVV10": 0.04, "PBEsol": 0.08, "rev-vdW-DF2": 0.06, "RPBE": 0.04}}, "agreement_on_the_sign": {"layer 1": "too close to tell, as a value is within 0.04 eV of zero", "layer 2": "too close to tell, as a value is within 0.04 eV of zero", "layer 3": "too close to tell, as a value is within 0.04 eV of zero"}, "first_layer's_change_of_the_surface_energy_J_per_m2": {"r²SCAN+rVV10": -0.36, "PBEsol": -0.05, "rev-vdW-DF2": -0.14, "RPBE": -0.2}, "first_layer's_binding_against_free_atoms_eV": {"r²SCAN+rVV10": 5.05, "PBEsol": 5.85, "rev-vdW-DF2": 5.45, "RPBE": 4.91}, "free_atom's_unpaired_electrons": {"r²SCAN+rVV10": 4.0, "PBEsol": 4.0, "rev-vdW-DF2": 3.5, "RPBE": 3.7}, "bulk_metal_cohesive_energy_eV": {"r²SCAN+rVV10": 4.88, "PBEsol": 5.82, "rev-vdW-DF2": 5.38, "RPBE": 4.81}, "in_r²SCAN+rVV10": {"surface_cell_ang": [[2.587, -1.494], [0.0, 2.987]], "bulk_metal": "hcp, with a = 2.928 Å and c = 4.625 Å", "principal_strains_of_the_layers_percent": {"against its own hcp (0001)": [2.0, 2.0]}, "clean_slab": {"work_function_eV": 4.57}, "with 1 layer": {"neighbours_beneath_from_the_first_layer_up": ["3 Ti at 2.86 Å, and straight above Ti at a depth of 4.69 Å"], "top_layer's_other_places_over_this_one_eV": {"2 Ti at 2.89 Å and 1 Ti at 2.90 Å, and straight above N at a depth of 3.52 Å": 0.13, "1 Ti at 2.58 Å, and straight above Ti at a depth of 2.58 Å": 0.54}, "Hirshfeld_moments_from_the_first_layer_up_muB": [1.58], "top_layer's_d_band_centre_within_-10_to_8_eV_of_the_Fermi_level_eV": 1.26, "work_function_eV": 4.05, "atoms_ang": ["O 0.000 0.000 2.000", "Ti 1.725 0.000 2.950", "N 0.862 1.494 4.170", "Ti 0.000 0.000 5.389", "N 1.725 0.000 6.621", "Ti 0.862 1.494 7.844", "N 0.000 0.000 9.055", "Ti 1.725 0.000 10.253", "Ti 3.449 -2.987 12.529"]}, "with 2 layers": {"neighbours_beneath_from_the_first_layer_up": ["3 Ti at 2.97 Å, and straight above Ti at a depth of 4.80 Å", "3 Ti at 2.77 Å, and straight above Ti at a depth of 4.60 Å"], "Hirshfeld_moments_from_the_first_layer_up_muB": [-0.23, 1.25], "top_layer's_d_band_centre_within_-10_to_8_eV_of_the_Fermi_level_eV": 1.12, "work_function_eV": 4.11, "atoms_ang": ["O 0.000 0.000 2.000", "Ti 1.725 0.000 2.950", "N 0.862 1.494 4.170", "Ti 0.000 0.000 5.389", "N 1.725 0.000 6.626", "Ti 0.862 1.494 7.851", "N 0.000 0.000 9.067", "Ti 1.725 0.000 10.230", "Ti 3.450 -2.987 12.653", "Ti 4.312 -4.481 14.826"]}, "with 3 layers": {"neighbours_beneath_from_the_first_layer_up": ["3 Ti at 2.91 Å, and straight above Ti at a depth of 4.74 Å", "3 Ti at 2.91 Å, and straight above Ti at a depth of 4.69 Å", "3 Ti at 2.78 Å, and straight above Ti at a depth of 4.52 Å"], "Hirshfeld_moments_from_the_first_layer_up_muB": [0.24, -0.2, 1.36], "top_layer's_d_band_centre_within_-10_to_8_eV_of_the_Fermi_level_eV": 1.09, "work_function_eV": 4.04, "atoms_ang": ["O 0.000 0.000 2.000", "Ti 1.725 0.000 2.950", "N 0.862 1.494 4.170", "Ti 0.000 0.000 5.389", "N 1.725 0.000 6.623", "Ti 0.862 1.494 7.846", "N 0.000 0.000 9.058", "Ti 1.725 0.000 10.240", "Ti 3.449 -2.987 12.586", "Ti 4.311 -4.481 14.931", "Ti 6.035 -7.468 17.106"]}}, "notes_on_the_results": {"doubts": ["The clean slab is magnetic in r²SCAN+rVV10, PBEsol, rev-vdW-DF2 and RPBE, which may be an artefact, and the energies there include whatever of that magnetism the metal quenches."]}, "run_times": ["r²SCAN+rVV10 relaxation of a clean slab (8 atoms): 151 s on 16 vCPUs (AMD EPYC).", "r²SCAN+rVV10 relaxation of whole layers, with the search for lower states, in the DFT code, 31 runs (9 to 11 atoms): 113 to 3,186 s each on 8 vCPUs (AMD EPYC, Intel Xeon).", "r²SCAN+rVV10 relaxation of whole layers from a shifted start, with no symmetry, in the DFT code, 3 runs (9 to 11 atoms): 81 to 119 s each on 8 vCPUs (AMD EPYC).", "PBEsol relaxation of a clean slab (8 atoms): 11 s on 16 vCPUs (AMD EPYC).", "PBEsol relaxation of whole layers, with the search for lower states, in the DFT code, 3 runs (9 to 11 atoms): 84 to 264 s each on 8 vCPUs (AMD EPYC).", "PBEsol relaxation of whole layers from a shifted start, with no symmetry, in the DFT code, 3 runs (9 to 11 atoms): 62 to 151 s each on 8 vCPUs (AMD EPYC).", "rev-vdW-DF2 relaxation of a clean slab (8 atoms): 10 s on 16 vCPUs (AMD EPYC).", "rev-vdW-DF2 relaxation of whole layers, with the search for lower states, in the DFT code, 3 runs (9 to 11 atoms): 92 to 216 s each on 8 vCPUs (AMD EPYC).", "rev-vdW-DF2 relaxation of whole layers from a shifted start, with no symmetry, in the DFT code, 3 runs (9 to 11 atoms): 76 to 114 s each on 8 vCPUs (AMD EPYC).", "RPBE relaxation of a clean slab (8 atoms): 12 s on 16 vCPUs (AMD EPYC).", "RPBE relaxation of whole layers, with the search for lower states, in the DFT code, 3 runs (9 to 11 atoms): 75 to 156 s each on 8 vCPUs (AMD EPYC).", "RPBE relaxation of whole layers from a shifted start, with no symmetry, in the DFT code, 3 runs (9 to 11 atoms): 57 to 74 s each on 8 vCPUs (AMD EPYC).", "r²SCAN+rVV10 single point of a clean slab, with the search for lower states, in the DFT code (8 atoms): 94 s on 16 vCPUs (AMD EPYC).", "r²SCAN+rVV10 states of a free atom in the DFT code (1 atoms): 54 s on 8 vCPUs (AMD EPYC).", "r²SCAN+rVV10 relaxation of a bulk metal in the DFT code (2 atoms): 18 s on 8 vCPUs (AMD EPYC).", "PBEsol single point of a clean slab, with the search for lower states, in the DFT code (8 atoms): 49 s on 16 vCPUs (AMD EPYC).", "PBEsol states of a free atom in the DFT code (1 atoms): 69 s on 8 vCPUs (AMD EPYC).", "PBEsol relaxation of a bulk metal in the DFT code (2 atoms): 9 s on 8 vCPUs (AMD EPYC).", "rev-vdW-DF2 single point of a clean slab, with the search for lower states, in the DFT code (8 atoms): 74 s on 16 vCPUs (AMD EPYC).", "rev-vdW-DF2 states of a free atom in the DFT code (1 atoms): 124 s on 8 vCPUs (AMD EPYC).", "rev-vdW-DF2 relaxation of a bulk metal in the DFT code (2 atoms): 12 s on 8 vCPUs (AMD EPYC).", "RPBE single point of a clean slab, with the search for lower states, in the DFT code (8 atoms): 52 s on 16 vCPUs (AMD EPYC).", "RPBE states of a free atom in the DFT code (1 atoms): 61 s on 8 vCPUs (AMD EPYC).", "RPBE relaxation of a bulk metal in the DFT code (2 atoms): 9 s on 8 vCPUs (AMD EPYC)."]}